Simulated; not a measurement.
{"material": "P-6m2 MoP(10-11) on P6₃/mmc LaSeF(10-10)", "family": "metals on semiconductors and insulators", "design": {"substrate": "LaSeF", "film": "MoP", "fit": 1}, "method": "One abrupt interface between two stoichiometric slabs in vacuum, at 0 K, with the film strained to the substrate. Indices are on the axes of each space group's standard setting. Each crystal was relaxed beforehand in r²SCAN+rVV10 in VASP. The learned potential PET-MAD ranked its faces and endings, and with D3 chose the arrangement, and but for magnetic metals and some other magnets set the film's thinning and inner displacements and each slab's far face, which DFT holds as they are. r²SCAN+rVV10 in our DFT code (PAW, 480 eV, dipole correction) relaxed up to 6 Å on each side of the interface, and the same atoms of each slab alone, for up to three pairs of endings. The values are those of the pair with the highest work of separation less the cost of its two cuts, which is the potential's less what the bare slabs gain in DFT. Band edges are those of the unstrained bulk crystals in HSE06, plus any spin–orbit shift from r²SCAN in VASP, lined up by the atoms' potentials in each slab's middle, and followed to the interface along any field there.", "check_against_measurements": {"summary": "The barriers were compared with published measurements on 249 pairs, whatever face was measured and with a pair's two barriers related by its measured gap, and were 0.45 eV off for electrons and 0.53 for holes (root mean square), with the largest misses on wide gaps. Their differences between two substrates under one metal beat predicting none, though for electrons only narrowly without the gaps of over 5 eV, but those between two metals on one substrate didn't: they were 0.44 eV off against 0.38, though 70% of those measured at 0.2 eV or more had the right sign. The works were compared with those of 62 pairs, mostly from liquid drops on ceramics or glass and then raised by 28% (the median by which the solid metals' calculated surface energies exceed their liquids' measured surface tensions), and were 0.76 J/m² too high on average, most of all on nitrides, SiC and diamond, and their differences were worse than predicting none (1.04 against 0.54 J/m²). The dipole is unchecked. Where two metals' barriers were calculated to differ by 0.65 eV or more, the measured difference was typically a third of that, so a ranking of metals is the calculation's, and may not hold in real contacts. The 25 electron barriers that were calculated at 0.6 eV or less, with 1.5 eV or more for holes, were 0.5 eV too low on average. About a fifth of the library was added after this comparison: most of its magnets, ordered alloys and semimetals, every crystal of over 24 atoms, and those with Pr, Nd or a noble gas. Eleven electron barriers with those metals, seven of them Cr's, were then 0.77 eV off, or 0.43 without Cr on BN, which was 2.2 eV too low. Three more were stopped unfinished.", "properties": {"electron barrier": {"bar": "missed, with an error in a change of substrate of 0.63 eV, against a bar of 0.40 and 1.31 for predicting no change", "least_change_taken_as_resolved": "0.65 eV"}, "hole barrier": {"bar": "missed, with an error in a change of substrate of 0.80 eV, against a bar of 0.40 and 1.71 for predicting no change", "least_change_taken_as_resolved": "0.8 eV"}}, "failed": {"a barrier's change between two metals on one substrate": "an error of 0.44 eV, against a bar of 0.40 and 0.38 for predicting no change", "work of separation": "an error in a change of 1.04 J/m², against a bar of 0.45 and 0.54 for predicting no change"}}, "known_limit": "Against measurements of liquid metals on crystals with a gap, this method's works of separation did worse than predicting no change. They are those of ideal, clean faces, and can be many times the measured ones, above all on diamond, SiC and nitrides.", "warnings": ["Nothing tests how far the two crystals would react in time, or whether this interface could be grown. Other faces, endings or oxygen contents can give very different values."], "substrate": {"formula": "LaSeF", "space_group": "P6_3/mmc", "lattice_lengths_A": [4.205, 4.205, 8.193], "face": "(10-10)", "cells_in_the_ending": 1, "outer_planes_before_relaxing": "F, La at 1.2 Å, Se₂ at 2.4 Å", "on_the_relaxed_bare_face": "each element's outermost atom lies at a depth of 0.0 Å for F, 1.2 Å for La and 2.4 Å for Se", "hse06_gap_eV": 2.45, "r2scan_rvv10_gap_without_spin_orbit_coupling_eV": 2.08, "spin_orbit_coupling_included": true, "bare_ionisation_energy_eV": 5.4, "bare_electron_affinity_eV": 2.95}, "film": {"formula": "MoP", "space_group": "P-6m2", "lattice_lengths_A": [3.229, 3.229, 3.18], "face": "(10-11)", "cells_in_the_ending": 1, "outer_planes_before_relaxing": "Mo, P at 0.4 Å, Mo at 2.1 Å, P at 2.5 Å", "on_the_relaxed_bare_face": "each element's outermost atom lies at a depth of 0.0 Å for Mo and 0.1 Å for P", "note": "The lattice lengths are the unstrained crystal's, and the bare levels the strained film's.", "bare_work_function_eV": 4.26}, "fit": "5 cells of MoP(10-11) on 2 of LaSeF(10-10), with [10-1-2] along [1-210], in 68.9 Å² and 120 atoms; the film is strained by +1.5% and −0.7% in the plane and +0.0% along its normal", "values": {"electron_barrier_eV": 0.69, "hole_barrier_eV": 1.75, "work_of_separation_J_per_m2": 0.73, "shortest_distance_across_A": 2.1, "interface_dipole_eV": 0.62}, "standard_errors": {}, "definitions": {"electron_barrier_eV": "The substrate's conduction edge less the Fermi level.", "hole_barrier_eV": "The Fermi level less the substrate's valence edge.", "work_of_separation_J_per_m2": "The energy to part the interface into two relaxed slabs, with the film still strained.", "shortest_distance_across_A": "The shortest distance between an atom of the substrate and one of the film.", "interface_dipole_eV": "How far joining raises the film's levels against the substrate's, from where a common vacuum level puts them."}, "search": ["the learned potential PET-MAD, with D3's dispersion, relaxed 32 placings, and has a work of separation of 0.78 J/m² for this one", "LaSeF ends, before relaxing and in one cell of its face, in F, La at 1.2 Å, Se₂ at 2.4 Å", "MoP ends, before relaxing and in one cell of its face, in Mo, P at 0.4 Å, Mo at 2.1 Å, P at 2.5 Å"], "other_endings": [], "bonding": "shortest distance across 2.10 Å (Mo–F, the film's atom first); contacts within 1.17 times their covalent radii and 0.7 Å of both atoms' shortest: Mo–F 4.4 per nm² at 2.10–2.33 Å, P–La 4.4 per nm² at 3.21–3.45 Å", "structure": {"cell_A": [[-8.411, 0.0, 0.0], [-4.205, -8.193, 0.0], [0.0, 0.0, 44.8]], "symbols": "F La Se Se La F La F Se Se La F La F Se Se La F La F Se Se La F La F Se Se La F F La Se Se La F La F Se Se La F La F Se Se La F La F Se Se La F La F Se Se La F P Mo P Mo P Mo P Mo P Mo P Mo P Mo P Mo P Mo P Mo P Mo P Mo P Mo P Mo P Mo P Mo P Mo P Mo P Mo P Mo P Mo P Mo P Mo P Mo P Mo P Mo P Mo P Mo P Mo P Mo", "substrate_atoms": 60, "positions_from_the_learned_potential_A": [[-4.21, -6.15, 6.55], [-6.31, -6.15, 7.76], [-8.41, -0.03, 8.91], [-4.2, -4.07, 8.91], [-6.31, -2.05, 10.11], [-6.31, -6.15, 10.12], [-8.41, -6.14, 11.33], [-8.41, -2.05, 11.35], [-2.11, -0.01, 12.55], [-6.31, -4.09, 12.55], [-4.21, -2.05, 13.76], [-4.21, -6.14, 13.76], [-6.31, -6.14, 14.98], [-6.31, -2.05, 14.98], [-0.0, 0.0, 16.19], [-4.21, -4.1, 16.19], [-6.31, -2.05, 17.41], [-6.31, -6.14, 17.41], [-8.41, -6.14, 18.62], [-8.41, -2.05, 18.62], [-6.31, -8.19, 19.85], [-6.32, -4.11, 19.85], [-4.2, -2.05, 21.03], [-4.21, -6.09, 21.06], [-6.31, -6.14, 22.29], [-6.31, -2.06, 22.22], [-4.22, -0.0, 23.55], [-8.41, -4.2, 23.52], [-6.26, -2.04, 24.58], [-8.42, -2.03, 25.55], [-8.41, -6.15, 6.55], [-10.51, -6.15, 7.76], [-4.2, -0.03, 8.91], [-8.41, -4.07, 8.91], [-2.1, -2.05, 10.11], [-10.51, -6.15, 10.12], [-4.2, -6.14, 11.33], [-4.2, -2.05, 11.35], [-6.31, -0.01, 12.55], [-2.11, -4.09, 12.55], [-8.41, -2.05, 13.76], [-8.41, -6.14, 13.76], [-10.51, -6.14, 14.98], [-2.1, -2.05, 14.98], [-4.21, 0.0, 16.19], [-8.41, -4.1, 16.19], [-2.1, -2.05, 17.41], [-10.51, -6.14, 17.41], [-4.21, -6.14, 18.62], [-4.21, -2.05, 18.62], [-10.52, -8.18, 19.85], [-10.51, -4.11, 19.85], [-8.41, -2.04, 21.03], [-8.41, -6.19, 21.06], [-10.51, -6.15, 22.29], [-2.1, -2.06, 22.23], [-4.2, -8.1, 23.49], [-4.22, -4.11, 23.56], [-2.14, -2.07, 24.6], [-4.16, -2.05, 25.98], [-5.7, -0.41, 38.25], [-8.13, -0.41, 37.74], [-7.5, -2.05, 36.12], [-5.68, -0.41, 35.75], [-5.09, -2.05, 34.03], [-7.5, -2.05, 33.67], [-6.89, -0.41, 31.93], [-5.1, -2.05, 31.58], [-8.67, -2.05, 29.94], [-6.89, -0.4, 29.51], [-6.26, -2.06, 27.75], [-4.43, -3.72, 27.53], [-5.7, -6.97, 38.25], [-8.13, -6.97, 37.74], [-3.29, -0.41, 36.12], [-5.68, -6.97, 35.75], [-0.88, -0.41, 34.03], [-3.29, -0.42, 33.67], [-6.9, -6.96, 31.91], [-0.9, -0.4, 31.6], [-4.46, -0.41, 29.84], [-6.91, -6.96, 29.48], [-2.0, -0.37, 27.59], [-8.67, -2.06, 27.63], [-9.9, -5.33, 38.25], [-3.92, -5.33, 37.74], [-11.7, -6.97, 36.12], [-9.89, -5.33, 35.75], [-9.29, -6.97, 34.03], [-11.7, -6.97, 33.67], [-11.11, -5.33, 31.91], [-9.31, -6.96, 31.59], [-4.49, -6.97, 29.84], [-11.12, -5.34, 29.48], [-10.42, -6.98, 27.46], [-4.43, -0.39, 27.52], [-5.7, -3.69, 38.25], [-8.13, -3.69, 37.74], [-7.5, -5.33, 36.12], [-5.68, -3.69, 35.75], [-5.09, -5.33, 34.03], [-7.5, -5.33, 33.67], [-6.89, -3.7, 31.93], [-5.11, -5.34, 31.59], [-8.7, -5.34, 29.84], [-6.9, -3.71, 29.51], [-6.21, -5.32, 27.46], [-4.41, -6.93, 27.55], [-1.49, -2.05, 38.25], [-3.92, -2.05, 37.74], [-3.29, -3.69, 36.12], [-1.48, -2.05, 35.75], [-9.29, -3.69, 34.03], [-3.29, -3.69, 33.67], [-2.69, -2.05, 31.92], [-9.31, -3.71, 31.6], [-4.46, -3.7, 29.84], [-2.67, -2.06, 29.49], [-2.0, -3.74, 27.58], [-8.61, -5.36, 27.55]], "relaxed_positions_A": [[-4.21, -6.15, 6.55], [-6.31, -6.15, 7.76], [-8.41, -0.03, 8.91], [-4.2, -4.07, 8.91], [-6.31, -2.05, 10.11], [-6.31, -6.15, 10.12], [-8.41, -6.14, 11.33], [-8.41, -2.05, 11.35], [-2.11, -0.01, 12.55], [-6.31, -4.09, 12.55], [-4.21, -2.05, 13.76], [-4.21, -6.14, 13.76], [-6.31, -6.14, 14.98], [-6.31, -2.05, 14.98], [0.0, 0.0, 16.19], [-4.21, -4.1, 16.19], [-6.31, -2.05, 17.41], [-6.31, -6.14, 17.41], [-8.41, -6.14, 18.62], [-8.41, -2.05, 18.62], [-6.3, -8.18, 19.84], [-6.31, -4.1, 19.84], [-4.2, -2.05, 21.04], [-4.2, -6.11, 21.04], [-6.3, -6.14, 22.28], [-6.3, -2.05, 22.23], [-4.19, 0.02, 23.55], [-8.41, -4.18, 23.5], [-6.23, -2.05, 24.59], [-8.35, -2.01, 25.55], [-8.41, -6.15, 6.55], [-10.51, -6.15, 7.76], [-4.2, -0.03, 8.91], [-8.41, -4.07, 8.91], [-2.1, -2.05, 10.11], [-10.51, -6.15, 10.12], [-4.2, -6.14, 11.33], [-4.2, -2.05, 11.35], [-6.31, -0.01, 12.55], [-2.11, -4.09, 12.55], [-8.41, -2.05, 13.76], [-8.41, -6.14, 13.76], [-10.51, -6.14, 14.98], [-2.1, -2.05, 14.98], [-4.21, 0.0, 16.19], [-8.41, -4.1, 16.19], [-2.1, -2.05, 17.41], [-10.51, -6.14, 17.41], [-4.21, -6.14, 18.62], [-4.21, -2.05, 18.62], [-10.52, -8.19, 19.84], [-10.51, -4.1, 19.84], [-8.41, -2.05, 21.04], [-8.41, -6.18, 21.05], [-10.51, -6.15, 22.28], [-2.09, -2.05, 22.22], [-4.2, -8.1, 23.48], [-4.19, -4.12, 23.54], [-2.09, -2.05, 24.59], [-4.12, -2.06, 25.97], [-5.7, -0.41, 38.29], [-8.12, -0.41, 37.78], [-7.49, -2.05, 36.16], [-5.68, -0.41, 35.79], [-5.09, -2.05, 34.07], [-7.5, -2.05, 33.7], [-6.89, -0.41, 31.96], [-5.1, -2.05, 31.62], [-8.66, -2.05, 29.95], [-6.91, -0.38, 29.54], [-6.28, -2.06, 27.79], [-4.47, -3.72, 27.56], [-5.7, -6.97, 38.29], [-8.12, -6.97, 37.78], [-3.29, -0.41, 36.16], [-5.68, -6.97, 35.79], [-0.88, -0.41, 34.07], [-3.29, -0.41, 33.7], [-6.91, -6.97, 31.95], [-0.9, -0.41, 31.63], [-4.46, -0.42, 29.89], [-6.94, -6.93, 29.51], [-2.04, -0.38, 27.6], [-8.75, -2.07, 27.61], [-9.9, -5.33, 38.29], [-3.92, -5.33, 37.78], [-11.7, -6.97, 36.16], [-9.89, -5.33, 35.79], [-9.29, -6.97, 34.07], [-11.7, -6.97, 33.7], [-11.12, -5.34, 31.95], [-9.32, -6.97, 31.62], [-4.52, -6.97, 29.88], [-11.15, -5.36, 29.51], [-10.48, -7.0, 27.48], [-4.48, -0.4, 27.56], [-5.7, -3.69, 38.29], [-8.12, -3.69, 37.78], [-7.49, -5.33, 36.16], [-5.68, -3.69, 35.79], [-5.09, -5.33, 34.07], [-7.5, -5.33, 33.7], [-6.89, -3.7, 31.96], [-5.11, -5.34, 31.62], [-8.73, -5.34, 29.88], [-6.91, -3.73, 29.54], [-6.26, -5.29, 27.49], [-4.49, -6.91, 27.57], [-1.49, -2.05, 38.29], [-3.92, -2.05, 37.78], [-3.29, -3.69, 36.16], [-1.48, -2.05, 35.79], [-9.29, -3.69, 34.07], [-3.29, -3.69, 33.7], [-2.69, -2.06, 31.96], [-9.31, -3.7, 31.63], [-4.47, -3.7, 29.89], [-2.68, -2.06, 29.54], [-2.03, -3.75, 27.6], [-8.68, -5.42, 27.57]], "largest_force_eV_per_A": 0.015}, "run_times": ["structure search with the learned potential PET-MAD and D3 (120 atoms): 134 s on 16 vCPUs (AMD EPYC).", "r²SCAN+rVV10 potentials and edges of a bulk crystal in our DFT code (6 atoms): 6 s on 16 vCPUs (AMD EPYC).", "HSE06 band edges of a bulk crystal in our DFT code (6 atoms): 10 s on 16 vCPUs (AMD EPYC).", "r²SCAN+rVV10 relaxation of a slab in our DFT code, 3 runs (60 to 120 atoms): 49 to 243 s each on 16 vCPUs (AMD EPYC).", "r²SCAN+rVV10 single point of a slab in our DFT code, 3 runs (60 to 120 atoms): 48 to 271 s each on 16 vCPUs (AMD EPYC)."]}